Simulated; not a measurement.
{"material": "P6₃/mmc C(0001) on Fddd InOF(100)", "family": "metals on semiconductors and insulators", "design": {"substrate": "InOF", "film": "C P6_3/mmc", "fit": 1}, "method": "One abrupt interface between two stoichiometric slabs in vacuum, at 0 K, with the film strained to the substrate. Indices are on the axes of each space group's standard setting. Each crystal was relaxed beforehand in r²SCAN+rVV10 in VASP. The learned potential PET-MAD ranked its faces and endings, and with D3 chose the arrangement, and but for magnetic metals and some other magnets set the film's thinning and inner displacements and each slab's far face, which DFT holds as they are. r²SCAN+rVV10 in our DFT code (PAW, 480 eV, dipole correction) relaxed up to 6 Å on each side of the interface, and the same atoms of each slab alone, for up to three pairs of endings. The values are those of the pair with the highest work of separation less the cost of its two cuts, which is the potential's less what the bare slabs gain in DFT. Band edges are those of the unstrained bulk crystals in HSE06, plus any spin–orbit shift from r²SCAN in VASP, lined up by the atoms' potentials in each slab's middle, and followed to the interface along any field there.", "check_against_measurements": {"summary": "The barriers were compared with published measurements on 249 pairs, whatever face was measured and with a pair's two barriers related by its measured gap, and were 0.45 eV off for electrons and 0.53 for holes (root mean square), with the largest misses on wide gaps. Their differences between two substrates under one metal beat predicting none, though for electrons only narrowly without the gaps of over 5 eV, but those between two metals on one substrate didn't: they were 0.44 eV off against 0.38, though 70% of those measured at 0.2 eV or more had the right sign. The works were compared with those of 62 pairs, mostly from liquid drops on ceramics or glass and then raised by 28% (the median by which the solid metals' calculated surface energies exceed their liquids' measured surface tensions), and were 0.76 J/m² too high on average, most of all on nitrides, SiC and diamond, and their differences were worse than predicting none (1.04 against 0.54 J/m²). The dipole is unchecked. Where two metals' barriers were calculated to differ by 0.65 eV or more, the measured difference was typically a third of that, so a ranking of metals is the calculation's, and may not hold in real contacts. The 25 electron barriers that were calculated at 0.6 eV or less, with 1.5 eV or more for holes, were 0.5 eV too low on average. About a fifth of the library was added after this comparison: most of its magnets, ordered alloys and semimetals, every crystal of over 24 atoms, and those with Pr, Nd or a noble gas. Eleven electron barriers with those metals, seven of them Cr's, were then 0.77 eV off, or 0.43 without Cr on BN, which was 2.2 eV too low. Three more were stopped unfinished.", "properties": {"electron barrier": {"bar": "missed, with an error in a change of substrate of 0.63 eV, against a bar of 0.40 and 1.31 for predicting no change", "least_change_taken_as_resolved": "0.65 eV"}, "hole barrier": {"bar": "missed, with an error in a change of substrate of 0.80 eV, against a bar of 0.40 and 1.71 for predicting no change", "least_change_taken_as_resolved": "0.8 eV"}}, "failed": {"a barrier's change between two metals on one substrate": "an error of 0.44 eV, against a bar of 0.40 and 0.38 for predicting no change", "work of separation": "an error in a change of 1.04 J/m², against a bar of 0.45 and 0.54 for predicting no change"}}, "known_limit": "Against measurements of liquid metals on crystals with a gap, this method's works of separation did worse than predicting no change. They are those of ideal, clean faces, and can be many times the measured ones, above all on diamond, SiC and nitrides. Our DFT code often warns that a k-mesh, which is shifted off Γ, lacks the crystal's symmetry. For 107 bulk crystals with that warning, the HSE06 gaps were within 0.1 eV of VASP's. Its effect on the slabs is untested.", "warnings": ["Nothing tests how far the two crystals would react in time, or whether this interface could be grown. Other faces, endings or oxygen contents can give very different values."], "caution": "Some of these results are doubtful; see the notes after them.", "substrate": {"formula": "InOF", "space_group": "Fddd", "lattice_lengths_A": [7.045, 8.39, 10.218], "face": "(100)", "cells_in_the_ending": 1, "outer_planes_before_relaxing": "F, In₂O₂ at 0.9 Å, F₂ at 1.8 Å, In₂O₂ at 2.6 Å (the cut goes through a plane of F₂, and leaves it partly filled, with F)", "on_the_relaxed_bare_face": "each element's outermost atom lies at a depth of 0.0 Å for F, 1.5 Å for O and 1.5 Å for In", "hse06_gap_eV": 3.14, "r2scan_rvv10_gap_without_spin_orbit_coupling_eV": 2.12, "spin_orbit_coupling_included": true, "bare_ionisation_energy_eV": 9.41, "bare_electron_affinity_eV": 6.26}, "film": {"formula": "C", "space_group": "P6_3/mmc", "lattice_lengths_A": [2.456, 2.456, 6.64], "face": "(0001)", "cells_in_the_ending": 1, "outer_planes_before_relaxing": "C₂, C₂ at 3.3 Å", "note": "The lattice lengths are the unstrained crystal's, and the bare levels the strained film's.", "bare_work_function_eV": 4.44}, "fit": "8 cells of C(0001) on 1 of InOF(100), with [5-1-40] along [01-1], in 42.9 Å² and 130 atoms; the film is strained by +4.0% and −1.4% in the plane and +0.3% along its normal", "values": {"electron_barrier_eV": 0.09, "hole_barrier_eV": 3.05, "work_of_separation_J_per_m2": 0.33, "shortest_distance_across_A": 2.67, "interface_dipole_eV": -1.92}, "standard_errors": {"electron_barrier_eV": 0.2, "hole_barrier_eV": 0.2, "interface_dipole_eV": 0.2}, "definitions": {"electron_barrier_eV": "The substrate's conduction edge less the Fermi level.", "hole_barrier_eV": "The Fermi level less the substrate's valence edge.", "work_of_separation_J_per_m2": "The energy to part the interface into two relaxed slabs, with the film still strained.", "shortest_distance_across_A": "The shortest distance between an atom of the substrate and one of the film.", "interface_dipole_eV": "How far joining raises the film's levels against the substrate's, from where a common vacuum level puts them.", "standard_errors": "Rough allowances for tied endings, a field in a slab, charge in r²SCAN's bands or a semimetal's gap on the k-mesh. They aren't statistical, and leave out the method's own error."}, "search": ["the learned potential PET-MAD, with D3's dispersion, relaxed 32 placings, and has a work of separation of 0.30 J/m² for this one", "InOF ends, before relaxing and in one cell of its face, in F, In₂O₂ at 0.9 Å, F₂ at 1.8 Å, In₂O₂ at 2.6 Å (the cut goes through a plane of F₂, and leaves it partly filled, with F)", "C ends, before relaxing and in one cell of its face, in C₂, C₂ at 3.3 Å"], "other_endings": [], "bonding": "shortest distance across 2.67 Å (C–F, the film's atom first); contacts within 1.17 times their covalent radii and 0.7 Å of both atoms' shortest: none", "structure": {"cell_A": [[6.611, 0.0, 0.0], [-1.287, 6.484, 0.0], [0.0, 0.0, 46.08]], "symbols": "F In In O O F F In In O O F F In In O O F F In In O O F F In In O O F F In In O O F F In In O O F F In In O O F F In In O O F F In In O O F F In In O O F C C C C C C C C C C C C C C C C C C C C C C C C C C C C C C C C C C C C C C C C C C C C C C C C C C C C C C C C C C C C C C C C", "substrate_atoms": 66, "positions_from_the_learned_potential_A": [[1.17, 0.88, 6.7], [1.62, 1.99, 8.25], [3.78, 4.22, 8.7], [3.8, 2.24, 8.23], [1.71, 4.08, 8.34], [-0.97, 5.09, 8.83], [-0.24, 1.67, 9.26], [4.41, 1.28, 9.98], [0.89, 5.17, 9.94], [2.24, 0.85, 10.0], [3.12, 5.63, 10.09], [4.42, 3.37, 10.75], [1.04, 3.31, 11.0], [4.23, 5.27, 11.89], [1.07, 1.32, 11.74], [-0.24, 5.61, 11.75], [5.53, 0.95, 11.79], [3.0, 1.72, 12.6], [2.34, 4.92, 12.73], [0.42, 4.54, 13.54], [4.9, 1.94, 13.54], [4.89, 4.13, 13.54], [0.44, 2.36, 13.54], [1.65, 0.0, 14.43], [4.96, 0.0, 14.43], [1.6, 1.94, 15.31], [3.73, 4.54, 15.31], [3.74, 2.36, 15.31], [1.58, 4.13, 15.31], [5.65, 4.86, 16.19], [-0.32, 1.62, 16.19], [4.37, 1.3, 17.07], [0.95, 5.19, 17.07], [2.23, 0.89, 17.07], [3.1, 5.6, 17.07], [4.31, 3.24, 17.95], [1.01, 3.24, 17.95], [4.26, 5.19, 18.83], [1.07, 1.3, 18.83], [-0.21, 5.6, 18.83], [5.53, 0.89, 18.83], [2.98, 1.62, 19.71], [2.34, 4.86, 19.71], [0.42, 4.54, 20.59], [4.9, 1.94, 20.59], [4.89, 4.13, 20.59], [0.44, 2.36, 20.59], [0.34, 6.45, 21.5], [5.14, 0.03, 21.4], [1.62, 1.92, 22.28], [3.67, 4.57, 22.26], [3.74, 2.37, 22.35], [1.51, 4.08, 22.45], [5.54, 4.69, 23.43], [-0.28, 1.7, 23.4], [4.26, 1.41, 24.16], [0.98, 5.1, 24.35], [2.18, 0.9, 24.11], [3.03, 5.73, 23.87], [3.87, 3.23, 25.24], [0.9, 3.24, 25.46], [4.18, 5.27, 25.57], [0.66, 1.23, 25.46], [-0.43, 5.67, 25.87], [5.31, 0.94, 25.89], [2.24, 5.26, 26.28], [0.73, 3.54, 39.38], [1.62, 4.63, 39.38], [0.66, 3.44, 35.83], [0.11, 4.78, 35.83], [0.74, 3.56, 32.34], [1.63, 4.64, 32.34], [0.66, 3.51, 28.84], [0.12, 4.86, 28.86], [3.05, 4.35, 39.38], [3.94, 5.44, 39.38], [2.98, 4.25, 35.83], [2.43, 5.59, 35.83], [3.06, 4.37, 32.34], [3.95, 5.45, 32.34], [2.98, 4.32, 28.87], [2.43, 5.67, 28.89], [5.37, 5.16, 39.38], [-0.35, 6.25, 39.38], [5.3, 5.06, 35.83], [4.75, 6.4, 35.83], [5.38, 5.18, 32.34], [-0.34, 6.26, 32.34], [5.3, 5.13, 28.86], [4.75, 6.48, 28.86], [1.07, 5.97, 39.38], [3.25, 0.57, 39.38], [1.01, 5.87, 35.83], [1.74, 0.73, 35.83], [1.08, 5.99, 32.34], [3.26, 0.59, 32.34], [1.01, 5.94, 28.87], [1.75, 0.8, 28.85], [4.68, 0.3, 39.38], [5.57, 1.39, 39.38], [4.61, 0.19, 35.83], [4.06, 1.54, 35.83], [4.69, 0.31, 32.34], [5.58, 1.4, 32.34], [4.61, 0.27, 28.87], [4.07, 1.61, 28.85], [0.39, 1.11, 39.38], [1.28, 2.2, 39.38], [0.32, 1.0, 35.83], [-0.23, 2.35, 35.83], [0.4, 1.12, 32.34], [1.29, 2.21, 32.34], [0.32, 1.08, 28.84], [-0.23, 2.42, 28.84], [2.71, 1.92, 39.38], [3.6, 3.01, 39.38], [2.64, 1.81, 35.83], [2.09, 3.16, 35.83], [2.71, 1.93, 32.34], [3.61, 3.02, 32.34], [2.64, 1.89, 28.84], [2.09, 3.24, 28.85], [5.02, 2.73, 39.38], [-0.7, 3.82, 39.38], [4.96, 2.62, 35.83], [4.41, 3.97, 35.83], [5.03, 2.74, 32.34], [-0.69, 3.83, 32.34], [4.96, 2.7, 28.84], [4.41, 4.04, 28.86]], "relaxed_positions_A": [[1.17, 0.88, 6.7], [1.62, 1.99, 8.25], [3.78, 4.22, 8.7], [3.8, 2.24, 8.23], [1.71, 4.08, 8.34], [-0.97, 5.09, 8.83], [-0.24, 1.67, 9.26], [4.41, 1.28, 9.98], [0.89, 5.17, 9.94], [2.24, 0.85, 10.0], [3.12, 5.63, 10.09], [4.42, 3.37, 10.75], [1.04, 3.31, 11.0], [4.23, 5.27, 11.89], [1.07, 1.32, 11.74], [-0.24, 5.61, 11.75], [5.53, 0.95, 11.79], [3.0, 1.72, 12.6], [2.34, 4.92, 12.73], [0.42, 4.54, 13.54], [4.9, 1.94, 13.54], [4.89, 4.13, 13.54], [0.44, 2.36, 13.54], [1.65, 0.0, 14.43], [4.96, 0.0, 14.43], [1.6, 1.94, 15.31], [3.73, 4.54, 15.31], [3.74, 2.36, 15.31], [1.58, 4.13, 15.31], [5.65, 4.86, 16.19], [-0.32, 1.62, 16.19], [4.37, 1.3, 17.07], [0.95, 5.19, 17.07], [2.23, 0.89, 17.07], [3.1, 5.6, 17.07], [4.31, 3.24, 17.95], [1.01, 3.24, 17.95], [4.26, 5.19, 18.83], [1.07, 1.3, 18.83], [-0.21, 5.6, 18.83], [5.53, 0.89, 18.83], [2.98, 1.62, 19.71], [2.34, 4.86, 19.71], [0.42, 4.54, 20.59], [4.9, 1.94, 20.59], [4.89, 4.13, 20.59], [0.44, 2.36, 20.59], [0.35, 6.48, 21.45], [5.11, 0.0, 21.36], [1.61, 1.93, 22.3], [3.7, 4.57, 22.3], [3.75, 2.35, 22.34], [1.55, 4.09, 22.41], [5.64, 4.67, 23.26], [-0.28, 1.65, 23.37], [4.26, 1.39, 24.16], [0.96, 5.11, 24.31], [2.18, 0.89, 24.11], [3.06, 5.72, 23.9], [3.89, 3.27, 25.12], [0.94, 3.2, 25.31], [4.1, 5.28, 25.7], [0.65, 1.2, 25.48], [-0.49, 5.63, 25.8], [5.28, 0.96, 25.91], [2.14, 5.25, 26.29], [0.68, 3.49, 39.09], [1.57, 4.58, 39.09], [0.61, 3.39, 35.54], [0.06, 4.73, 35.54], [0.76, 3.59, 32.22], [1.65, 4.67, 32.22], [0.7, 3.59, 28.85], [0.15, 4.93, 28.86], [3.0, 4.31, 39.09], [3.89, 5.39, 39.09], [2.93, 4.2, 35.54], [2.38, 5.55, 35.54], [3.08, 4.39, 32.22], [3.97, 5.48, 32.22], [3.01, 4.39, 28.88], [2.47, 5.74, 28.9], [5.31, 5.12, 39.09], [-0.4, 6.2, 39.09], [5.25, 5.01, 35.54], [4.7, 6.36, 35.54], [5.4, 5.21, 32.22], [-0.32, 6.29, 32.22], [5.33, 5.21, 28.86], [4.78, 6.55, 28.86], [1.02, 5.93, 39.09], [3.2, 0.53, 39.09], [0.95, 5.82, 35.54], [1.69, 0.68, 35.54], [1.1, 6.02, 32.22], [3.28, 0.62, 32.22], [1.04, 6.01, 28.88], [1.78, 0.87, 28.85], [4.63, 0.25, 39.09], [5.52, 1.34, 39.09], [4.56, 0.15, 35.54], [4.01, 1.49, 35.54], [4.71, 0.34, 32.22], [5.6, 1.43, 32.22], [4.64, 0.34, 28.88], [4.1, 1.69, 28.86], [0.33, 1.06, 39.09], [1.23, 2.15, 39.09], [0.27, 0.96, 35.54], [-0.28, 2.3, 35.54], [0.42, 1.15, 32.22], [1.31, 2.24, 32.22], [0.35, 1.15, 28.84], [-0.2, 2.5, 28.84], [2.65, 1.87, 39.09], [3.54, 2.96, 39.09], [2.58, 1.77, 35.54], [2.04, 3.11, 35.54], [2.73, 1.96, 32.22], [3.63, 3.05, 32.22], [2.67, 1.96, 28.85], [2.12, 3.31, 28.85], [4.97, 2.68, 39.09], [-0.75, 3.77, 39.09], [4.9, 2.58, 35.54], [4.35, 3.92, 35.54], [5.05, 2.77, 32.22], [-0.67, 3.86, 32.22], [4.99, 2.77, 28.85], [4.44, 4.12, 28.85]], "largest_force_eV_per_A": 0.105}, "notes_on_the_results": {"warnings": ["InOF's bare levels, and so the dipole, are those of its partly filled plane, and may be far from a real surface's. So may the line-up, where the crystals hardly bond.", "The Fermi level has reached r²SCAN's own conduction band, whose carriers hold it back, so the barriers are less sure. The edges are read just behind the relaxed atoms.", "C has few states at its Fermi level, which its faces, strain or doping can therefore move, and it's calculated without spin–orbit coupling."]}, "run_times": ["structure search with the learned potential PET-MAD and D3 (130 atoms): 593 s on 16 vCPUs (AMD EPYC).", "r²SCAN+rVV10 potentials and edges of a bulk crystal in our DFT code (12 atoms): 18 s on 16 vCPUs (AMD EPYC).", "HSE06 band edges of a bulk crystal in our DFT code (12 atoms): 10 s on 16 vCPUs (AMD EPYC).", "r²SCAN+rVV10 relaxation of a slab in our DFT code, 3 runs (64 to 130 atoms): 101 to 598 s each on 16 vCPUs (AMD EPYC).", "r²SCAN+rVV10 single point of a slab in our DFT code (130 atoms): 285 s on 60 vCPUs (Intel Xeon).", "r²SCAN+rVV10 single point of a slab in our DFT code, 2 runs (64 to 66 atoms): 84 to 222 s each on 16 vCPUs (AMD EPYC)."]}